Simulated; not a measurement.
{"formula": "Ba3Sr2Ti5O15", "space_group": "C2/m", "property": "the electronic and static permittivities, Born charges and optical vibrations at Γ", "method": {"name": "the dielectric response, starting from the crystal as relaxed in revPBE", "program": "our DFT code", "run_in": "revPBE", "as_run": ["Our DFT code calculated the response to a field and the vibrations at Γ by perturbation theory in revPBE, for the relaxed crystal."], "by_quantity": ["birefringence: revPBE, of the electrons alone, at long wavelengths; in size", "refractive index: revPBE, of the electrons alone, at long wavelengths"], "in_general": "Perturbation theory gives the electronic permittivity and, except in most magnets, the Born charges. Where it can't take the ground state's functional, another stands in. Harmonic vibrations give the ions' part. Against measurements, r²SCAN's electronic permittivity was typically 5% off (HSE06's 2%), at worst 31% high or 66% low, and the top frequency 3%. Across 120 crystals, r²SCAN's static permittivity was typically 4% off below 20, and 21% above. Our DFT code gives the electrons' response and force constants. A repeat uses VASP. Our own scripts take slopes where runs give only forces or Berry phases, impose symmetry and sum rules, find the modes, and apply Gonze and Lee's formulas.", "caveats": ["The real crystal has Ba and Sr at random. This is an ordered model of it, in a supercell of five formula units, which isn't cubic."]}, "notes": ["Our DFT code calculated the response to a field and the vibrations at Γ by perturbation theory in revPBE, for the relaxed crystal."], "caution": "Some of these results are doubtful; see the notes after them.", "values": {"electronic_permittivity": 6.55, "static_permittivity": null, "refractive_index": 2.56, "birefringence": 0.003, "lowest_optical_vibration_at_Γ_in_cm⁻¹": -234, "highest_vibration_at_Γ_without_the_longitudinal_shift_in_cm⁻¹": 714, "highest_vibration_at_Γ_with_the_longitudinal_shift_in_cm⁻¹": 714}, "structure": {"cell": {"a": 17.014, "b": 5.676, "c": 6.952, "beta": 105.8}, "sites": [["Ba", "2a", 0, 0, 0], ["Ba", "4i", 0.4002, 0, 0.6014], ["Sr", "4i", 0.1995, 0, 0.8008], ["Ti", "2c", 0, 0, 0.5], ["Ti", "4i", 0.2011, 0, 0.3001], ["Ti", "4i", 0.3978, 0, 0.0993], ["O", "2b", 0, 0.5, 0], ["O", "4f", 0.25, 0.25, 0.5], ["O", "4i", 0.1006, 0, 0.399], ["O", "4i", 0.2994, 0, 0.1993], ["O", "8j", 0.0521, 0.2476, 0.7], ["O", "8j", 0.1531, 0.2505, 0.0971]], "relaxed_in": "revPBE", "starting_structure": "a guess, made by putting Sr on some of the Ba sites of a supercell of BaTiO3"}, "notes_on_the_results": {"notes": ["Electronic permittivity ε∞, with the ions held: 6.55 along b, and from 6.55 to 6.56 in the plane of a and c, with a mean of 6.55. Well below the gap and above the vibrations, the mean gives a refractive index of 2.560, and the birefringence is 0.003.", "Born charges in e, as means over directions, with their range over an element's sites: Ba +2.74 to +2.75, Sr +2.58, Ti +7.35 to +7.43, O −3.39 to −3.34.", "The static permittivity is too unsure to count as a result. A vibration at Γ is imaginary, at 234i cm⁻¹, so in revPBE the crystal would distort, unless zero-point motion or heat holds it. The ions' response holds only at a minimum. Moving the atoms along the vibration at 234i cm⁻¹ would lower the space group to Cm. From the electrons and the real vibrations alone, the static permittivity would be 9.40 along b, and from 9.42 to 9.67 in the plane of a and c, with a mean of 9.49.", "Optical vibrations at Γ, without the longitudinal shift, run from 234i to 714 cm⁻¹, and number 72. Other imaginary ones lie at 234i and 232i cm⁻¹. The lowest one's kinetic energy is 56% O and 43% Ti, and the highest one's 97% O. With the field that a long polar wave brings, the highest frequency in any direction is 714 cm⁻¹.", "By site, the lowest vibration's kinetic energy is 17% Ti3, 17% Ti2 and 14% O3."], "on_the_method": {"caveats": ["The static permittivity is too unsure to count as a result. A vibration at Γ is imaginary, at 234i cm⁻¹, so in revPBE the crystal would distort, unless zero-point motion or heat holds it.", "Other imaginary ones lie at 234i and 232i cm⁻¹."]}}, "run_times": {"this_calculation": ["Our DFT code, revPBE DFPT Γ-point phonons, permittivity and Born charges with their ground state (25 atoms, 48 k-points, further k-points of its own for the field's response): 66 s on 16 vCPUs (AMD EPYC)."]}}